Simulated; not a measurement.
{"material": "I-43d Bi₄Si₃O₁₂(110) on Pm-3m LaAlO₃(110)", "family": "junctions of semiconductors and insulators", "design": {"substrate": "LaAlO3 Pm-3m", "film": "Bi4Si3O12", "fit": 1}, "method": "One abrupt interface between two stoichiometric slabs in vacuum, at 0 K, with the film strained to the substrate. Indices are on the axes of each space group's standard setting. Each crystal was relaxed beforehand in r²SCAN+rVV10 in VASP. The learned potential PET-MAD ranked its faces and endings, and with D3 chose the arrangement, and but for magnetic metals and some other magnets set the film's thinning and inner displacements and each slab's far face, which DFT holds as they are. r²SCAN+rVV10 in our DFT code (PAW, 480 eV, dipole correction) relaxed up to 6 Å on each side of the interface, and the same atoms of each slab alone, for up to three pairs of endings. The values are those of the pair with the highest work of separation less the cost of its two cuts, which is the potential's less what the bare slabs gain in DFT. Band edges are those of the unstrained bulk crystals in HSE06, plus any spin–orbit shift, lined up by the atoms' potentials in each slab's middle, and followed to the interface along any field there. The spin–orbit shifts of Bi₄Si₃O₁₂ are HSE06's own, on that build. They're how far the whole zone's edges move, against the mean potential, when the coupling is turned on. The spin–orbit shifts of LaAlO₃ are from r²SCAN in VASP.", "check_against_measurements": {"summary": "The valence offsets were compared with published measurements on 103 pairs, whatever face was measured, and the conduction offsets on 40, many of them derived from measured gaps. They were 0.91 and 0.93 eV off (root mean square). Half of the valence offsets were within 0.38 eV, but 19 missed by over 1 eV, and the worst by 3.9 eV. Sorted afterwards, those with a face that is said to be made neutral by a partly filled plane, or with a warning of a field, did no better than predicting no change, and those with a gap of over 6 eV were about 1.2 eV off. The work and the dipole are unchecked. About a fifth of the library was added after this comparison: most of its magnets, ordered alloys and semimetals, every crystal of over 24 atoms, and those with Pr, Nd or a noble gas.", "properties": {"valence offset": {"bar": "missed, with a mean error in a change of 0.92 eV, against a bar of 0.35 and 1.76 for predicting no change", "least_change_taken_as_resolved": "0.95 eV"}, "conduction offset": {"bar": "missed, with a mean error in a change of 0.70 eV, against a bar of 0.35 and 1.42 for predicting no change", "least_change_taken_as_resolved": "0.95 eV"}}}, "warnings": ["Only those faces of Bi₄Si₃O₁₂ that have small cells were tried, so it may have one of lower energy.", "Nothing tests how far the two crystals would react in time, or whether this interface could be grown. Other faces, endings or oxygen contents can give very different values."], "caution": "Some of these results are doubtful; see the notes after them.", "substrate": {"formula": "LaAlO3", "space_group": "Pm-3m", "lattice_lengths_A": [3.775, 3.775, 3.775], "face": "(110)", "cells_in_the_ending": 1, "outer_planes_before_relaxing": "O, LaAlO at 1.3 Å, O₂ at 2.7 Å (the cut goes through a plane of O₂, and leaves it partly filled, with O)", "on_the_relaxed_bare_face": "each element's outermost atom lies at a depth of 0.0 Å for O, 0.9 Å for La and 1.1 Å for Al", "hse06_gap_eV": 4.87, "r2scan_rvv10_gap_without_spin_orbit_coupling_eV": 4.0, "spin_orbit_coupling_included": true, "bare_ionisation_energy_eV": 7.39, "bare_electron_affinity_eV": 2.53}, "film": {"formula": "Bi4Si3O12", "space_group": "I-43d", "lattice_lengths_A": [10.239, 10.239, 10.239], "face": "(110)", "cells_in_the_ending": 1, "outer_planes_before_relaxing": "O, Bi at 0.6 Å, O at 1.1 Å, BiSiO₂ at 1.7 Å (the cut goes through a plane of Bi₂, and leaves it partly filled, with Bi)", "on_the_relaxed_bare_face": "each element's outermost atom lies at a depth of 0.0 Å for O, 0.8 Å for Bi and 1.3 Å for Si", "note": "The lattice lengths are the unstrained crystal's, and the bare levels the strained film's.", "hse06_gap_eV": 4.69, "r2scan_rvv10_gap_without_spin_orbit_coupling_eV": 4.54, "spin_orbit_coupling_included": true, "bare_ionisation_energy_eV": 7.18, "bare_electron_affinity_eV": 2.49}, "fit": "1 cell of Bi₄Si₃O₁₂(110) on 4 of LaAlO₃(110), with [1-1-1] along [1-12], in 80.6 Å² and 235 atoms; the film is strained by +4.3% and +4.3% in the plane and −1.7% along its normal", "values": {"valence_offset_eV": 0.01, "conduction_offset_eV": -0.17, "work_of_separation_J_per_m2": 1.44, "shortest_distance_across_A": 1.85, "interface_dipole_eV": -0.21, "alignment": "between types I and II, as the two valence edges are nearly level"}, "standard_errors": {}, "definitions": {"valence_offset_eV": "The film's valence edge less the substrate's.", "conduction_offset_eV": "The film's conduction edge less the substrate's.", "work_of_separation_J_per_m2": "The energy to part the interface into two relaxed slabs, with the film still strained.", "shortest_distance_across_A": "The shortest distance between an atom of the substrate and one of the film.", "interface_dipole_eV": "How far joining raises the film's levels against the substrate's, from where a common vacuum level puts them."}, "search": ["the learned potential PET-MAD, with D3's dispersion, relaxed 32 placings, and has a work of separation of 1.46 J/m² for this one", "LaAlO₃ ends, before relaxing and in one cell of its face, in O, LaAlO at 1.3 Å, O₂ at 2.7 Å (the cut goes through a plane of O₂, and leaves it partly filled, with O)", "Bi₄Si₃O₁₂ ends, before relaxing and in one cell of its face, in O, Bi at 0.6 Å, O at 1.1 Å, BiSiO₂ at 1.7 Å (the cut goes through a plane of Bi₂, and leaves it partly filled, with Bi)"], "other_endings": [], "bonding": "shortest distance across 1.85 Å (O–Al, the film's atom first); contacts within 1.17 times their covalent radii and 0.7 Å of both atoms' shortest: O–Al 3.7 per nm² at 1.85–2.08 Å, Bi–O 6.2 per nm² at 2.13–2.42 Å, O–La 3.7 per nm² at 2.49–2.63 Å, Si–La 1.2 per nm² at 3.12 Å", "structure": {"cell_A": [[7.55, 5.338, 0.0], [-7.55, 5.338, 0.0], [0.0, 0.0, 50.4]], "symbols": "O La Al O O O La Al O O O La Al O O O La Al O O O La Al O O O La Al O O O La Al O O O La Al O O O La Al O O O La Al O O O La Al O O O La Al O O O La Al O O O La Al O O O La Al O O O La Al O O O La Al O O O La Al O O O La Al O O O La Al O O O La Al O O O La Al O O O La Al O O O La Al O O O La Al O O O La Al O O O La Al O O O La Al O O O Bi O Si O O Bi O O Si O O Bi O O Si O O Bi Bi O O Si O O Bi O O Si O O Bi O O Si O O Bi Bi O O Si O O Bi O O Si O O Bi O O Si O O Bi Bi O O Si O O Bi O O Si O O Bi O O Si O O Bi Bi O O Si O O Bi O O Si O O Bi O O Si O Bi O", "substrate_atoms": 140, "positions_from_the_learned_potential_A": [[5.66, 4.32, 6.79], [3.78, 5.28, 7.75], [-1.89, 8.16, 7.86], [-3.77, 7.87, 7.69], [-1.89, 6.62, 9.0], [-1.89, 9.23, 9.31], [-3.78, 7.99, 10.5], [5.66, 5.34, 10.47], [3.78, 5.36, 10.47], [5.66, 4.06, 11.88], [-1.89, 6.72, 11.77], [-3.77, 5.34, 13.15], [-1.89, 8.01, 13.15], [-3.77, 8.01, 13.15], [-1.89, 6.67, 14.48], [5.66, 4.0, 14.48], [-3.77, 8.01, 15.82], [-1.89, 5.34, 15.82], [-3.77, 5.34, 15.82], [-1.89, 9.34, 17.15], [-1.89, 6.67, 17.15], [-3.77, 5.34, 18.49], [-1.89, 8.01, 18.49], [-3.77, 8.01, 18.49], [-1.93, 6.69, 19.86], [-1.83, 9.38, 19.76], [-3.83, 7.92, 21.18], [-1.91, 5.33, 21.19], [-3.79, 5.24, 21.1], [-1.82, 9.29, 22.38], [-2.01, 6.56, 22.62], [-3.91, 5.4, 24.4], [-1.9, 8.04, 23.66], [-3.76, 8.0, 23.85], [-1.74, 9.23, 24.98], [1.89, 4.32, 6.79], [0.0, 5.28, 7.75], [1.89, 2.82, 7.86], [0.0, 2.53, 7.69], [-5.66, 6.62, 9.0], [1.89, 3.9, 9.31], [-0.0, 2.65, 10.5], [1.89, 5.34, 10.47], [0.0, 5.36, 10.47], [1.89, 4.06, 11.88], [1.89, 1.38, 11.77], [0.0, 0.0, 13.15], [1.89, 2.67, 13.15], [0.0, 2.67, 13.15], [1.89, 1.33, 14.48], [1.89, 4.0, 14.48], [-0.0, 2.67, 15.82], [-5.66, 5.34, 15.82], [0.0, 0.0, 15.82], [1.89, 4.0, 17.15], [1.89, 1.33, 17.15], [0.0, 0.0, 18.49], [1.89, 2.67, 18.49], [-0.0, 2.67, 18.49], [1.94, 1.38, 19.88], [1.84, 4.04, 19.78], [-0.01, 2.66, 21.14], [-5.67, 5.3, 21.19], [-0.02, 0.14, 21.13], [1.85, 3.89, 22.43], [-5.58, 6.52, 22.7], [-0.08, 0.13, 23.79], [1.87, 2.67, 23.94], [-0.02, 2.54, 23.82], [1.88, 4.25, 25.0], [-5.66, 4.32, 6.79], [0.0, 10.61, 7.75], [1.89, 8.16, 7.86], [0.0, 7.87, 7.69], [1.89, 6.62, 9.0], [1.89, 9.23, 9.31], [-0.0, 7.99, 10.5], [-5.66, 5.34, 10.47], [0.0, 0.02, 10.47], [-5.66, 4.06, 11.88], [1.89, 6.72, 11.77], [0.0, 5.34, 13.15], [1.89, 8.01, 13.15], [-0.0, 8.01, 13.15], [1.89, 6.67, 14.48], [-5.66, 4.0, 14.48], [0.0, 8.01, 15.82], [1.89, 5.34, 15.82], [0.0, 5.34, 15.82], [1.89, 9.34, 17.15], [1.89, 6.67, 17.15], [0.0, 5.34, 18.49], [1.89, 8.01, 18.49], [0.0, 8.01, 18.49], [1.94, 6.7, 19.84], [-5.72, 4.06, 19.74], [0.01, 8.01, 21.08], [1.92, 5.33, 21.14], [0.04, 5.48, 21.16], [1.64, 9.18, 22.29], [2.07, 6.58, 22.59], [0.07, 5.25, 23.73], [1.99, 8.08, 23.75], [-0.03, 7.64, 23.87], [-5.87, 4.18, 24.85], [-1.89, 4.32, 6.79], [-3.77, 5.28, 7.75], [-1.89, 2.82, 7.86], [3.78, 7.87, 7.69], [5.66, 6.62, 9.0], [-1.89, 3.9, 9.31], [3.77, 7.99, 10.5], [-1.89, 5.34, 10.47], [-3.77, 5.36, 10.47], [-1.89, 4.06, 11.88], [-1.89, 1.38, 11.77], [3.77, 5.34, 13.15], [-1.89, 2.67, 13.15], [3.77, 8.01, 13.15], [5.66, 6.67, 14.48], [-1.89, 4.0, 14.48], [3.77, 8.01, 15.82], [5.66, 5.34, 15.82], [3.77, 5.34, 15.82], [-1.89, 4.0, 17.15], [5.66, 6.67, 17.15], [3.77, 5.34, 18.49], [-1.89, 2.67, 18.49], [3.77, 8.01, 18.49], [5.61, 6.69, 19.81], [-1.83, 4.04, 19.79], [-3.76, 2.72, 21.16], [5.66, 5.35, 21.1], [3.78, 5.21, 21.12], [-1.64, 3.96, 22.39], [5.54, 6.65, 22.5], [3.81, 5.23, 23.72], [-1.92, 2.81, 23.81], [-3.75, 3.19, 23.55], [-1.7, 4.32, 25.1], [-0.81, 7.55, 43.61], [1.1, 8.63, 42.84], [-6.31, 5.37, 42.57], [-1.69, 7.79, 42.29], [4.55, 3.42, 42.35], [-0.52, 8.65, 41.45], [-1.01, 4.02, 41.92], [-0.14, 2.13, 41.6], [3.79, 6.25, 41.47], [1.02, 1.03, 41.31], [-2.08, 6.41, 41.47], [2.42, 1.81, 40.92], [3.23, 4.14, 40.96], [2.12, 8.26, 40.81], [-2.87, 3.54, 41.04], [3.65, 7.62, 40.63], [0.11, 4.68, 40.3], [-7.0, 5.53, 39.97], [0.3, 8.77, 39.35], [-3.39, 6.1, 39.77], [-3.17, 8.38, 39.25], [4.03, 7.31, 39.08], [0.03, 5.27, 38.77], [1.19, 6.41, 38.58], [-1.44, 5.96, 38.52], [-0.85, 1.61, 38.49], [6.08, 4.84, 38.25], [1.9, 9.33, 38.01], [4.78, 3.92, 37.87], [0.25, 4.01, 37.75], [3.49, 4.83, 37.48], [2.9, 6.94, 37.32], [-4.08, 5.89, 37.23], [0.87, 1.14, 37.21], [-5.58, 5.27, 37.01], [-2.03, 1.97, 36.7], [-2.31, 8.31, 36.62], [-2.21, 6.17, 36.11], [1.57, 3.51, 36.12], [1.47, 5.64, 35.61], [-5.81, 4.64, 35.52], [-1.81, 2.6, 35.22], [-2.9, 3.81, 35.02], [-0.3, 3.22, 34.99], [-0.88, 9.6, 34.91], [-0.28, 7.5, 34.75], [-3.53, 6.69, 34.49], [1.02, 6.58, 34.34], [5.56, 6.69, 34.19], [2.31, 7.5, 33.93], [-4.64, 4.27, 33.76], [2.33, 3.23, 33.68], [4.93, 3.81, 33.66], [-3.72, 7.94, 33.46], [0.29, 9.98, 33.15], [0.58, 5.64, 33.07], [0.47, 3.51, 32.55], [4.24, 6.18, 32.56], [-3.2, 2.97, 32.04], [-3.49, 7.31, 31.97], [0.06, 10.61, 31.66], [1.16, 1.14, 31.46], [6.11, 5.9, 31.44], [-0.87, 6.94, 31.35], [-1.47, 4.83, 31.18], [1.73, 4.05, 30.82], [-2.72, 3.86, 30.73], [0.41, 9.4, 30.65], [-4.11, 4.74, 30.31], [-4.63, 6.95, 30.23], [3.42, 5.94, 30.03], [0.95, 6.65, 30.26], [1.87, 5.37, 29.87], [-2.09, 6.84, 29.58], [-2.29, 2.93, 29.45], [5.22, 5.85, 28.94], [1.69, 9.04, 29.05], [-5.88, 5.76, 28.13], [1.46, 5.01, 28.33], [-1.93, 7.86, 28.32], [4.48, 3.69, 28.61], [-0.53, 8.72, 28.37], [-1.49, 4.04, 27.29], [0.2, 2.56, 27.29], [3.87, 5.85, 27.11], [0.88, 1.13, 26.84], [-2.0, 7.06, 26.92], [1.9, 1.5, 25.57], [2.64, 3.87, 27.02], [2.49, 6.98, 25.23], [-3.48, 3.19, 26.92], [3.87, 7.16, 26.09], [7.31, 5.42, 26.35], [-0.07, 8.53, 26.11], [5.14, 6.91, 25.1]], "relaxed_positions_A": [[5.66, 4.32, 6.79], [3.78, 5.28, 7.75], [-1.89, 8.16, 7.86], [-3.77, 7.87, 7.69], [-1.89, 6.62, 9.0], [-1.89, 9.23, 9.31], [-3.78, 7.99, 10.5], [5.66, 5.34, 10.47], [3.78, 5.36, 10.47], [5.66, 4.06, 11.88], [-1.89, 6.72, 11.77], [-3.77, 5.34, 13.15], [-1.89, 8.01, 13.15], [-3.77, 8.01, 13.15], [-1.89, 6.67, 14.48], [5.66, 4.0, 14.48], [-3.77, 8.01, 15.82], [-1.89, 5.34, 15.82], [-3.77, 5.34, 15.82], [-1.89, 9.34, 17.15], [-1.89, 6.67, 17.15], [-3.77, 5.34, 18.49], [-1.89, 8.01, 18.49], [-3.77, 8.01, 18.49], [-1.94, 6.69, 19.87], [-1.83, 9.36, 19.8], [-3.81, 7.95, 21.18], [-1.9, 5.34, 21.21], [-3.79, 5.25, 21.19], [-1.78, 9.33, 22.44], [-2.0, 6.6, 22.63], [-3.9, 5.39, 24.2], [-1.89, 8.06, 23.69], [-3.76, 8.04, 23.83], [-1.73, 9.17, 25.1], [1.89, 4.32, 6.79], [0.0, 5.28, 7.75], [1.89, 2.82, 7.86], [0.0, 2.53, 7.69], [-5.66, 6.62, 9.0], [1.89, 3.9, 9.31], [-0.0, 2.65, 10.5], [1.89, 5.34, 10.47], [0.0, 5.36, 10.47], [1.89, 4.06, 11.88], [1.89, 1.38, 11.77], [0.0, 0.0, 13.15], [1.89, 2.67, 13.15], [0.0, 2.67, 13.15], [1.89, 1.33, 14.48], [1.89, 4.0, 14.48], [0.0, 2.67, 15.82], [-5.66, 5.34, 15.82], [0.0, 0.0, 15.82], [1.89, 4.0, 17.15], [1.89, 1.33, 17.15], [0.0, 0.0, 18.49], [1.89, 2.67, 18.49], [0.0, 2.67, 18.49], [1.94, 1.38, 19.9], [1.84, 4.05, 19.78], [-0.0, 2.67, 21.14], [-5.67, 5.31, 21.2], [-0.02, 0.15, 21.15], [1.83, 3.89, 22.43], [-5.62, 6.55, 22.71], [-0.08, 0.16, 23.82], [1.86, 2.67, 23.95], [-0.03, 2.53, 23.87], [1.81, 4.19, 25.02], [-5.66, 4.32, 6.79], [0.0, 10.61, 7.75], [1.89, 8.16, 7.86], [0.0, 7.87, 7.69], [1.89, 6.62, 9.0], [1.89, 9.23, 9.31], [-0.0, 7.99, 10.5], [-5.66, 5.34, 10.47], [0.0, 0.02, 10.47], [-5.66, 4.06, 11.88], [1.89, 6.72, 11.77], [0.0, 5.34, 13.15], [1.89, 8.01, 13.15], [0.0, 8.01, 13.15], [1.89, 6.67, 14.48], [-5.66, 4.0, 14.48], [0.0, 8.01, 15.82], [1.89, 5.34, 15.82], [0.0, 5.34, 15.82], [1.89, 9.34, 17.15], [1.89, 6.67, 17.15], [0.0, 5.34, 18.49], [1.89, 8.01, 18.49], [0.0, 8.01, 18.49], [1.94, 6.72, 19.87], [-5.71, 4.07, 19.75], [0.01, 8.01, 21.1], [1.92, 5.33, 21.15], [0.03, 5.48, 21.17], [1.66, 9.19, 22.31], [2.07, 6.57, 22.62], [0.08, 5.26, 23.73], [1.98, 8.06, 23.77], [-0.01, 7.65, 23.9], [-5.9, 4.16, 24.85], [-1.89, 4.32, 6.79], [-3.77, 5.28, 7.75], [-1.89, 2.82, 7.86], [3.78, 7.87, 7.69], [5.66, 6.62, 9.0], [-1.89, 3.9, 9.31], [3.77, 7.99, 10.5], [-1.89, 5.34, 10.47], [-3.77, 5.36, 10.47], [-1.89, 4.06, 11.88], [-1.89, 1.38, 11.77], [3.77, 5.34, 13.15], [-1.89, 2.67, 13.15], [3.77, 8.01, 13.15], [5.66, 6.67, 14.48], [-1.89, 4.0, 14.48], [3.77, 8.01, 15.82], [5.66, 5.34, 15.82], [3.77, 5.34, 15.82], [-1.89, 4.0, 17.15], [5.66, 6.67, 17.15], [3.77, 5.34, 18.49], [-1.89, 2.67, 18.49], [3.77, 8.01, 18.49], [5.61, 6.69, 19.84], [-1.85, 4.04, 19.81], [-3.76, 2.71, 21.17], [5.65, 5.35, 21.14], [3.79, 5.2, 21.16], [-1.64, 3.97, 22.43], [5.53, 6.65, 22.57], [3.79, 5.25, 23.83], [-1.93, 2.8, 23.85], [-3.75, 3.14, 23.57], [-1.73, 4.43, 25.09], [-0.91, 7.28, 43.67], [1.0, 8.36, 42.91], [-6.41, 5.1, 42.63], [-1.79, 7.52, 42.35], [4.45, 3.15, 42.41], [-0.62, 8.38, 41.51], [-1.12, 3.75, 41.99], [-0.25, 1.86, 41.66], [3.68, 5.99, 41.54], [0.92, 0.76, 41.37], [-2.18, 6.14, 41.53], [2.32, 1.54, 40.98], [3.13, 3.87, 41.02], [2.02, 7.99, 40.88], [-2.97, 3.27, 41.1], [3.55, 7.35, 40.69], [0.01, 4.42, 40.36], [-7.1, 5.26, 40.04], [0.2, 8.5, 39.41], [-3.5, 5.83, 39.83], [-3.27, 8.11, 39.31], [3.93, 7.04, 39.14], [-0.07, 5.0, 38.84], [1.09, 6.14, 38.64], [-1.54, 5.7, 38.58], [-0.95, 1.34, 38.55], [5.98, 4.58, 38.31], [1.8, 9.06, 38.07], [4.68, 3.66, 37.94], [0.15, 3.75, 37.81], [3.39, 4.57, 37.54], [2.79, 6.67, 37.38], [-4.18, 5.62, 37.3], [0.77, 0.87, 37.27], [-5.69, 5.0, 37.07], [-2.13, 1.7, 36.77], [-2.41, 8.04, 36.69], [-2.31, 5.9, 36.17], [1.47, 3.24, 36.18], [1.36, 5.37, 35.67], [-5.91, 4.38, 35.59], [-1.91, 2.33, 35.28], [-3.0, 3.54, 35.08], [-0.4, 2.95, 35.06], [-0.98, 9.33, 34.97], [-0.38, 7.23, 34.81], [-3.63, 6.42, 34.55], [0.92, 6.31, 34.4], [5.46, 6.42, 34.25], [2.21, 7.23, 33.99], [-4.74, 4.0, 33.82], [2.22, 2.96, 33.74], [4.83, 3.54, 33.72], [-3.82, 7.67, 33.52], [0.19, 9.71, 33.21], [0.48, 5.37, 33.13], [0.37, 3.24, 32.61], [4.14, 5.91, 32.62], [-3.31, 2.7, 32.11], [-3.59, 7.04, 32.03], [-0.04, 10.34, 31.72], [1.06, 0.87, 31.52], [6.0, 5.63, 31.5], [-0.97, 6.67, 31.42], [-1.57, 4.56, 31.25], [1.63, 3.78, 30.89], [-2.85, 3.61, 30.81], [0.27, 9.16, 30.66], [-4.24, 4.49, 30.46], [-4.75, 6.68, 30.27], [3.39, 5.63, 30.19], [0.92, 6.41, 30.45], [1.82, 5.13, 29.97], [-2.2, 6.56, 29.65], [-2.52, 2.69, 29.51], [5.15, 5.82, 29.0], [1.68, 8.63, 29.2], [-5.68, 5.25, 28.1], [1.45, 4.93, 28.41], [-2.01, 7.54, 28.37], [4.47, 3.42, 28.51], [-0.52, 8.18, 28.35], [-1.78, 4.39, 27.21], [0.92, 2.32, 27.67], [3.82, 6.2, 27.37], [1.18, 0.89, 26.94], [-2.26, 6.52, 27.06], [2.03, 1.37, 25.56], [2.51, 3.69, 27.07], [2.49, 6.98, 25.27], [-3.68, 3.5, 26.76], [3.83, 7.31, 26.17], [7.4, 5.43, 26.45], [0.06, 8.59, 26.13], [5.14, 6.99, 25.22]], "largest_force_eV_per_A": 0.114}, "notes_on_the_results": {"warnings": ["LaAlO₃'s bare levels, and so the dipole, are those of its partly filled plane, and may be far from a real surface's. So may the line-up, where the crystals hardly bond.", "Bi₄Si₃O₁₂'s bare levels, and so the dipole, are those of its partly filled plane, and may be far from a real surface's. So may the line-up, where the crystals hardly bond.", "The joined cell has rearranged, moving an atom of O in Bi₄Si₃O₁₂ by 1.9 Å, and another search could end elsewhere.", "Alone, the slab of Bi₄Si₃O₁₂ has rearranged, moving an atom of O by 1.3 Å, much as in the joined cell. Its bare levels are that slab's, and the work is measured against it.", "The comparison with measurements had no search of the whole zone, and took every spin–orbit shift from r²SCAN, so it doesn't test how the edges of Bi₄Si₃O₁₂ are found here."]}, "run_times": ["structure search with the learned potential PET-MAD and D3 (235 atoms): 834 s on 16 vCPUs (AMD EPYC).", "r²SCAN+rVV10 potentials and edges of a bulk crystal in our DFT code, 2 runs (5 to 38 atoms): 4 to 25 s each on 16 vCPUs (AMD EPYC).", "HSE06 band edges of a bulk crystal in our DFT code (5 atoms): 5 s on 16 vCPUs (AMD EPYC).", "HSE06 band edges of a bulk crystal in our DFT code (38 atoms): 42 s on 60 vCPUs (AMD EPYC).", "r²SCAN+rVV10 relaxation of a slab in our DFT code, 3 runs (95 to 235 atoms): 64 to 1,980 s each on 16 vCPUs (AMD EPYC).", "r²SCAN+rVV10 single point of a slab in our DFT code (235 atoms): 347 s on 60 vCPUs (Intel Xeon).", "r²SCAN+rVV10 single point of a slab in our DFT code, 2 runs (95 to 140 atoms): 115 to 149 s each on 16 vCPUs (AMD EPYC).", "HSE06 band edges of LaAlO₃, at listed points and over the zone, in our DFT code (5 atoms): 9 s on 16 vCPUs (AMD EPYC).", "HSE06 band edges of Bi₄Si₃O₁₂, at listed points and over the zone, in our DFT code (38 atoms): 83 s on 16 vCPUs (Intel Xeon).", "HSE06 band edges of Bi₄Si₃O₁₂ over the zone, without and with spin–orbit coupling, each started from r²SCAN, in our DFT code (38 atoms): 3,776 s on 16 vCPUs (Intel Xeon)."]}